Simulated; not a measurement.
{"material": "P4₂/n Zr₃Si(110) on F-43m AlP(110)", "family": "metals on semiconductors and insulators", "design": {"substrate": "AlP", "film": "Zr3Si", "fit": 1}, "method": "One abrupt interface between two stoichiometric slabs in vacuum, at 0 K, with the film strained to the substrate. Indices are on the axes of each space group's standard setting. Each crystal was relaxed beforehand in r²SCAN+rVV10 in VASP. The learned potential PET-MAD ranked its faces and endings, and with D3 chose the arrangement, and but for magnetic metals and some other magnets set the film's thinning and inner displacements and each slab's far face, which DFT holds as they are. r²SCAN+rVV10 in our DFT code (PAW, 480 eV, dipole correction) relaxed up to 6 Å on each side of the interface, and the same atoms of each slab alone, for up to three pairs of endings. The values are those of the pair with the highest work of separation less the cost of its two cuts, which is the potential's less what the bare slabs gain in DFT. Band edges are those of the unstrained bulk crystals in HSE06, plus any spin–orbit shift from r²SCAN in VASP, lined up by the atoms' potentials in each slab's middle, and followed to the interface along any field there.", "check_against_measurements": {"summary": "The barriers were compared with published measurements on 249 pairs, whatever face was measured and with a pair's two barriers related by its measured gap, and were 0.45 eV off for electrons and 0.53 for holes (root mean square), with the largest misses on wide gaps. Their differences between two substrates under one metal beat predicting none, though for electrons only narrowly without the gaps of over 5 eV, but those between two metals on one substrate didn't: they were 0.44 eV off against 0.38, though 70% of those measured at 0.2 eV or more had the right sign. The works were compared with those of 62 pairs, mostly from liquid drops on ceramics or glass and then raised by 28% (the median by which the solid metals' calculated surface energies exceed their liquids' measured surface tensions), and were 0.76 J/m² too high on average, most of all on nitrides, SiC and diamond, and their differences were worse than predicting none (1.04 against 0.54 J/m²). The dipole is unchecked. Where two metals' barriers were calculated to differ by 0.65 eV or more, the measured difference was typically a third of that, so a ranking of metals is the calculation's, and may not hold in real contacts. The 25 electron barriers that were calculated at 0.6 eV or less, with 1.5 eV or more for holes, were 0.5 eV too low on average. About a fifth of the library was added after this comparison: most of its magnets, ordered alloys and semimetals, every crystal of over 24 atoms, and those with Pr, Nd or a noble gas. Eleven electron barriers with those metals, seven of them Cr's, were then 0.77 eV off, or 0.43 without Cr on BN, which was 2.2 eV too low. Three more were stopped unfinished.", "properties": {"electron barrier": {"bar": "missed, with an error in a change of substrate of 0.63 eV, against a bar of 0.40 and 1.31 for predicting no change", "least_change_taken_as_resolved": "0.65 eV"}, "hole barrier": {"bar": "missed, with an error in a change of substrate of 0.80 eV, against a bar of 0.40 and 1.71 for predicting no change", "least_change_taken_as_resolved": "0.8 eV"}}, "failed": {"a barrier's change between two metals on one substrate": "an error of 0.44 eV, against a bar of 0.40 and 0.38 for predicting no change", "work of separation": "an error in a change of 1.04 J/m², against a bar of 0.45 and 0.54 for predicting no change"}}, "known_limit": "Against measurements of liquid metals on crystals with a gap, this method's works of separation did worse than predicting no change. They are those of ideal, clean faces, and can be many times the measured ones, above all on diamond, SiC and nitrides. Our DFT code often warns that a k-mesh, which is shifted off Γ, lacks the crystal's symmetry. For 107 bulk crystals with that warning, the HSE06 gaps were within 0.1 eV of VASP's. Its effect on the slabs is untested.", "warnings": ["Only those faces of Zr₃Si that have small cells were tried, so it may have one of lower energy.", "Nothing tests how far the two crystals would react in time, or whether this interface could be grown. Other faces, endings or oxygen contents can give very different values."], "caution": "Some of these results are doubtful; see the notes after them.", "substrate": {"formula": "AlP", "space_group": "F-43m", "lattice_lengths_A": [5.464, 5.464, 5.464], "face": "(110)", "cells_in_the_ending": 1, "outer_planes_before_relaxing": "AlP, AlP at 1.9 Å", "on_the_relaxed_bare_face": "each element's outermost atom lies at a depth of 0.0 Å for P and 0.6 Å for Al", "hse06_gap_eV": 2.27, "r2scan_rvv10_gap_without_spin_orbit_coupling_eV": 1.86, "spin_orbit_coupling_included": false, "bare_ionisation_energy_eV": 6.29, "bare_electron_affinity_eV": 4.03}, "film": {"formula": "Zr3Si", "space_group": "P4_2/n", "lattice_lengths_A": [11.0, 11.0, 5.432], "face": "(110)", "cells_in_the_ending": 1, "outer_planes_before_relaxing": "Zr₄, Zr₄ at 0.5 Å, Zr₂ at 1.8 Å, Si₂ at 2.3 Å", "on_the_relaxed_bare_face": "each element's outermost atom lies at a depth of 0.0 Å for Zr and 2.2 Å for Si", "note": "The lattice lengths are the unstrained crystal's, and the bare levels the strained film's.", "bare_work_function_eV": 3.79}, "fit": "1 cell of Zr₃Si(110) on 4 of AlP(110), with [001] along [001], in 84.4 Å² and 144 atoms; the film is strained by +0.6% and −0.7% in the plane and +0.1% along its normal", "values": {"electron_barrier_eV": 0.65, "hole_barrier_eV": 1.62, "work_of_separation_J_per_m2": 2.74, "shortest_distance_across_A": 2.5, "interface_dipole_eV": -0.89}, "standard_errors": {}, "definitions": {"electron_barrier_eV": "The substrate's conduction edge less the Fermi level.", "hole_barrier_eV": "The Fermi level less the substrate's valence edge.", "work_of_separation_J_per_m2": "The energy to part the interface into two relaxed slabs, with the film still strained.", "shortest_distance_across_A": "The shortest distance between an atom of the substrate and one of the film.", "interface_dipole_eV": "How far joining raises the film's levels against the substrate's, from where a common vacuum level puts them."}, "search": ["the learned potential PET-MAD, with D3's dispersion, relaxed 30 placings of 3 pairs of endings, and has a work of separation of 2.74 J/m² for this one", "AlP ends, before relaxing and in one cell of its face, in AlP, AlP at 1.9 Å", "Zr₃Si ends, before relaxing and in one cell of its face, in Zr₄, Zr₄ at 0.5 Å, Zr₂ at 1.8 Å, Si₂ at 2.3 Å"], "other_endings": ["in the same DFT with Zr₃Si ending in Zr₄, Zr₂Si₂ at 0.5 Å, Si₂ at 1.1 Å, Zr₂ at 1.6 Å, which ranks 0.67 J/m² behind: electron barrier 0.74 eV, hole barrier 1.52 eV, dipole −1.34 eV and work of separation 2.13 J/m², with a bare work function of 3.42 eV for Zr₃Si and Si–Al nearest across (its joined cell's furthest atom, of Al, moved 1.44 Å; less sure, for a rearranged joined cell)", "in the same DFT with Zr₃Si ending in Zr₂, Si₂ at 0.5 Å, Zr₂Si₂ at 1.1 Å, Zr₄ at 1.6 Å, which ranks 0.97 J/m² behind: electron barrier 0.61 eV, hole barrier 1.65 eV, dipole −1.04 eV and work of separation 1.77 J/m², with a bare work function of 3.59 eV for Zr₃Si and Si–P nearest across (its joined cell's furthest atom, of Al, moved 1.25 Å; less sure, for a rearranged joined cell)"], "bonding": "shortest distance across 2.50 Å (Zr–P, the film's atom first); contacts within 1.17 times their covalent radii and 0.7 Å of both atoms' shortest: Zr–P 15.4 per nm² at 2.50–3.15 Å, Zr–Al 17.8 per nm² at 2.66–3.33 Å", "structure": {"cell_A": [[0.0, 5.464, 0.0], [-15.453, 0.0, 0.0], [0.0, 0.0, 48.0]], "symbols": "Al P Al P Al P Al P Al P Al P Al P Al P Al P Al P Al P Al P Al P Al P Al P Al P Al P Al P Al P Al P Al P Al P Al P Al P Al P Al P Al P Al P Al P Al P Al P Al P Al P Al P Al P Al P Al P Al P Al P Al P Zr Zr Si Si Zr Zr Si Si Zr Zr Zr Zr Zr Zr Zr Zr Si Si Zr Zr Si Si Zr Zr Zr Zr Zr Zr Zr Zr Zr Zr Zr Zr Si Si Zr Zr Si Si Zr Zr Zr Zr Zr Zr Zr Zr Si Si Zr Zr Si Si Zr Zr Zr Zr Zr Zr Zr Zr Zr Zr", "substrate_atoms": 80, "positions_from_the_learned_potential_A": [[-9.66, 2.33, 7.99], [-11.6, 1.22, 7.38], [-11.59, 0.0, 9.4], [-9.66, 4.1, 9.5], [-9.66, 2.72, 11.43], [-11.59, 1.34, 11.39], [-11.59, 0.0, 13.34], [-9.66, 4.1, 13.34], [-9.66, 2.73, 15.27], [-11.59, 1.37, 15.27], [-11.59, 0.0, 17.2], [-9.66, 4.1, 17.2], [-9.66, 2.73, 19.14], [-11.59, 1.37, 19.14], [-11.59, 5.4, 20.98], [-9.62, 4.14, 21.04], [-9.62, 2.76, 22.91], [-11.53, 1.34, 22.84], [-11.48, 5.34, 24.68], [-9.63, 3.8, 25.04], [-5.8, 2.33, 7.99], [-7.73, 1.22, 7.38], [-7.73, 0.0, 9.4], [-5.8, 4.1, 9.5], [-5.79, 2.72, 11.43], [-7.73, 1.34, 11.39], [-7.73, 0.0, 13.34], [-5.8, 4.1, 13.34], [-5.8, 2.73, 15.27], [-7.73, 1.37, 15.27], [-7.73, 0.0, 17.2], [-5.8, 4.1, 17.2], [-5.8, 2.73, 19.14], [-7.73, 1.37, 19.14], [-7.72, 0.08, 21.14], [-5.81, 4.15, 21.05], [-5.82, 2.85, 23.0], [-7.71, 1.4, 23.19], [-8.7, 1.51, 25.51], [-5.58, 4.18, 24.92], [-1.94, 2.33, 7.99], [-3.87, 1.22, 7.38], [-3.86, 0.0, 9.4], [-1.93, 4.1, 9.5], [-1.93, 2.72, 11.43], [-3.86, 1.34, 11.39], [-3.86, 0.0, 13.34], [-1.93, 4.1, 13.34], [-1.93, 2.73, 15.27], [-3.86, 1.37, 15.27], [-3.86, 0.0, 17.2], [-1.93, 4.1, 17.2], [-1.93, 2.73, 19.14], [-3.86, 1.37, 19.14], [-3.85, 5.45, 21.02], [-1.92, 4.08, 21.12], [-1.88, 2.73, 23.08], [-3.86, 1.48, 22.85], [-3.53, 0.2, 24.72], [-1.92, 3.79, 25.32], [-13.53, 2.33, 7.99], [-0.0, 1.22, 7.38], [-0.0, 0.0, 9.4], [-13.52, 4.1, 9.5], [-13.52, 2.72, 11.43], [-15.45, 1.34, 11.39], [0.0, 0.0, 13.34], [-13.52, 4.1, 13.34], [-13.52, 2.73, 15.27], [0.0, 1.37, 15.27], [0.0, 0.0, 17.2], [-13.52, 4.1, 17.2], [-13.52, 2.73, 19.14], [0.0, 1.37, 19.14], [-0.02, 5.45, 21.05], [-13.55, 4.07, 21.06], [-13.55, 2.56, 22.87], [-0.04, 1.22, 23.09], [-0.05, 5.35, 25.14], [-13.44, 3.79, 24.81], [-9.06, 1.99, 40.61], [-1.32, 4.88, 40.62], [-11.37, 0.64, 40.32], [-3.64, 0.76, 40.33], [-11.78, 3.39, 39.76], [-4.05, 3.48, 39.76], [-6.82, 3.34, 39.71], [-14.55, 3.53, 39.71], [-6.21, 0.67, 39.33], [-13.94, 0.73, 39.33], [-9.08, 4.79, 39.2], [-1.36, 2.07, 39.2], [-8.52, 2.14, 37.62], [-0.79, 4.74, 37.62], [-11.37, 0.88, 37.56], [-3.64, 0.53, 37.56], [-10.76, 3.66, 37.18], [-3.03, 3.21, 37.19], [-5.77, 3.58, 37.15], [-13.5, 3.3, 37.15], [-6.2, 0.9, 36.54], [-13.92, 0.51, 36.54], [-8.61, 4.98, 36.01], [-0.88, 1.89, 36.0], [-11.85, 4.85, 34.83], [-4.13, 2.02, 34.83], [-10.28, 2.25, 34.75], [-2.55, 4.62, 34.76], [-15.06, 4.63, 34.34], [-7.33, 2.25, 34.34], [-13.48, 2.03, 34.27], [-5.75, 4.86, 34.27], [-1.28, 1.89, 33.06], [-8.99, 4.97, 33.07], [-3.67, 0.5, 32.58], [-11.4, 0.9, 32.58], [-4.1, 3.3, 31.95], [-11.81, 3.59, 31.95], [-14.58, 3.24, 31.92], [-6.85, 3.64, 31.92], [-13.96, 0.56, 31.52], [-6.22, 0.85, 31.52], [-1.34, 4.76, 31.42], [-9.09, 2.12, 31.48], [-0.85, 2.14, 29.86], [-8.52, 4.72, 29.87], [-3.67, 0.76, 29.81], [-11.44, 0.68, 29.79], [-3.04, 3.57, 29.38], [-10.79, 3.3, 29.33], [-13.55, 3.65, 29.34], [-5.81, 3.15, 29.3], [-14.11, 0.99, 28.9], [-6.19, 0.37, 28.66], [-0.92, 4.94, 28.0], [-8.56, 1.86, 28.31], [-4.15, 4.57, 27.05], [-11.58, 2.35, 26.62], [-2.64, 1.98, 27.13], [-10.3, 5.06, 27.23], [-7.46, 4.32, 26.69], [-14.96, 2.41, 26.64], [-5.76, 1.71, 26.26], [-13.23, 5.22, 26.85]], "relaxed_positions_A": [[-9.66, 2.33, 7.99], [-11.6, 1.22, 7.38], [-11.59, 0.0, 9.4], [-9.66, 4.1, 9.5], [-9.66, 2.72, 11.43], [-11.59, 1.34, 11.39], [-11.59, 0.0, 13.34], [-9.66, 4.1, 13.34], [-9.66, 2.73, 15.27], [-11.59, 1.37, 15.27], [-11.59, 0.0, 17.2], [-9.66, 4.1, 17.2], [-9.66, 2.73, 19.14], [-11.59, 1.37, 19.14], [-11.61, 5.39, 20.98], [-9.63, 4.14, 21.02], [-9.64, 2.78, 22.92], [-11.54, 1.34, 22.82], [-11.47, 5.41, 24.69], [-9.68, 3.78, 25.07], [-5.8, 2.33, 7.99], [-7.73, 1.22, 7.38], [-7.73, 0.0, 9.4], [-5.8, 4.1, 9.5], [-5.79, 2.72, 11.43], [-7.73, 1.34, 11.39], [-7.73, 0.0, 13.34], [-5.8, 4.1, 13.34], [-5.8, 2.73, 15.27], [-7.73, 1.37, 15.27], [-7.73, 0.0, 17.2], [-5.8, 4.1, 17.2], [-5.8, 2.73, 19.14], [-7.73, 1.37, 19.14], [-7.73, 0.07, 21.16], [-5.81, 4.13, 21.07], [-5.84, 2.83, 23.04], [-7.75, 1.4, 23.19], [-8.71, 1.55, 25.53], [-5.63, 4.17, 24.96], [-1.94, 2.33, 7.99], [-3.87, 1.22, 7.38], [-3.86, 0.0, 9.4], [-1.93, 4.1, 9.5], [-1.93, 2.72, 11.43], [-3.86, 1.34, 11.39], [-3.86, 0.0, 13.34], [-1.93, 4.1, 13.34], [-1.93, 2.73, 15.27], [-3.86, 1.37, 15.27], [-3.86, 0.0, 17.2], [-1.93, 4.1, 17.2], [-1.93, 2.73, 19.14], [-3.86, 1.37, 19.14], [-3.85, 5.44, 21.04], [-1.93, 4.06, 21.13], [-1.89, 2.74, 23.13], [-3.86, 1.46, 22.87], [-3.59, 0.16, 24.74], [-1.91, 3.8, 25.35], [-13.53, 2.33, 7.99], [-0.0, 1.22, 7.38], [-0.0, 0.0, 9.4], [-13.52, 4.1, 9.5], [-13.52, 2.72, 11.43], [-15.45, 1.34, 11.39], [0.0, 0.0, 13.34], [-13.52, 4.1, 13.34], [-13.52, 2.73, 15.27], [0.0, 1.37, 15.27], [0.0, 0.0, 17.2], [-13.52, 4.1, 17.2], [-13.52, 2.73, 19.14], [0.0, 1.37, 19.14], [-0.03, 5.45, 21.07], [-13.56, 4.06, 21.07], [-13.55, 2.55, 22.9], [-0.05, 1.23, 23.1], [-0.06, 5.41, 25.18], [-13.39, 3.81, 24.83], [-9.03, 2.01, 40.67], [-1.29, 4.89, 40.68], [-11.34, 0.66, 40.38], [-3.62, 0.78, 40.39], [-11.75, 3.4, 39.82], [-4.02, 3.5, 39.82], [-6.79, 3.35, 39.77], [-14.52, 3.55, 39.77], [-6.18, 0.69, 39.39], [-13.91, 0.75, 39.39], [-9.05, 4.81, 39.26], [-1.33, 2.09, 39.26], [-8.49, 2.16, 37.68], [-0.76, 4.76, 37.68], [-11.34, 0.9, 37.62], [-3.62, 0.55, 37.62], [-10.73, 3.68, 37.24], [-3.0, 3.23, 37.25], [-5.74, 3.6, 37.22], [-13.47, 3.31, 37.21], [-6.17, 0.92, 36.6], [-13.89, 0.53, 36.6], [-8.58, 5.0, 36.07], [-0.85, 1.91, 36.06], [-11.82, 4.87, 34.89], [-4.11, 2.04, 34.89], [-10.25, 2.27, 34.81], [-2.53, 4.64, 34.82], [-15.03, 4.65, 34.4], [-7.3, 2.27, 34.4], [-13.46, 2.05, 34.33], [-5.72, 4.87, 34.33], [-1.25, 1.91, 33.12], [-8.97, 4.99, 33.13], [-3.64, 0.52, 32.64], [-11.37, 0.92, 32.65], [-4.07, 3.32, 32.01], [-11.78, 3.61, 32.01], [-14.55, 3.25, 31.98], [-6.82, 3.65, 31.98], [-13.93, 0.58, 31.58], [-6.19, 0.86, 31.58], [-1.34, 4.77, 31.49], [-9.07, 2.14, 31.55], [-0.82, 2.15, 29.92], [-8.51, 4.72, 29.92], [-3.65, 0.8, 29.85], [-11.42, 0.66, 29.84], [-3.0, 3.61, 29.43], [-10.78, 3.29, 29.4], [-13.54, 3.68, 29.41], [-5.79, 3.17, 29.35], [-14.04, 1.03, 28.93], [-6.15, 0.39, 28.73], [-0.89, 4.96, 28.1], [-8.54, 1.87, 28.34], [-4.12, 4.54, 27.11], [-11.61, 2.38, 26.74], [-2.64, 1.95, 27.19], [-10.27, 5.07, 27.27], [-7.43, 4.35, 26.8], [-14.94, 2.51, 26.71], [-5.69, 1.78, 26.41], [-13.22, 5.24, 26.87]], "largest_force_eV_per_A": 0.072}, "notes_on_the_results": {"warnings": ["The joined cell has rearranged, moving an atom of Al in AlP by 1.9 Å, and another search could end elsewhere."]}, "run_times": ["structure search with the learned potential PET-MAD and D3 (144 atoms): 462 s on 16 vCPUs (AMD EPYC).", "r²SCAN+rVV10 potentials and edges of a bulk crystal in our DFT code (2 atoms): 12 s on 16 vCPUs (AMD EPYC).", "HSE06 band edges of a bulk crystal in our DFT code (2 atoms): 4 s on 16 vCPUs (AMD EPYC).", "r²SCAN+rVV10 relaxation of a slab in our DFT code, 7 runs (64 to 144 atoms): 27 to 656 s each on 16 vCPUs (AMD EPYC).", "r²SCAN+rVV10 single point of a slab in our DFT code, 7 runs (64 to 144 atoms): 46 to 501 s each on 16 vCPUs (AMD EPYC, Intel Xeon)."]}